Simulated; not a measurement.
{"property": "nucleation of a metal on a surface: a small cluster, flat against heaped", "metal": "Mg", "atoms": 2, "substrate": "bare wurtzite ZnO(10-10)", "series": ["Mg clusters on bare wurtzite ZnO(10-10), by the number of atoms", "Clusters of 2 atoms on bare wurtzite ZnO(10-10), by the metal", "Clusters of 2 Mg atoms, by the substrate"], "slab": "The slab was cut from the bulk crystal, with 4 bilayers, of which the lowest 2 are held. Its back is bare and relaxed. Its cell has 128 atoms.", "method": "Plane-wave PAW DFT, with a dipole correction, a 2×2 k-mesh shifted off Γ and 0.03 eV of Gaussian smearing, from which the energies are extrapolated to none. r²SCAN+rVV10 (cutoff 570 eV) chose the structures. PBEsol (510 eV) and rev-vdW-DF2 (510 eV) relaxed those again wherever they give a value, with no wider search. All are on r²SCAN+rVV10's lattice. HSE06+D3(BJ) (510 eV) gives single points on r²SCAN+rVV10's structures. In the DFT code each final energy had a search for lower electronic states with collinear spins, which doesn't try every magnetic order. There is no spin–orbit, zero-point or thermal term, and no vibrations were calculated. The free atom is in each method's lowest state, which needn't be the real atom's.", "search": "The learned potentials PET-MAD-S v1.6.0 and PET-OMat-S v1.0.0 (with D3) and a third one relaxed 350 random, grown and altered starts, and any that split or came within 4.3 Å of its periodic image was dropped. r²SCAN+rVV10 at 450 eV on a 1×1 k-mesh shifted off Γ began to relax 14 of their low structures, and went on with 4, of which 3 had the full settings. A potential also chose some of the relaxations' steps, but every structure here ends on DFT's own forces (at most 0.06 eV/Å, or 0.08 in the other relaxed methods).", "definitions": "A cluster is heaped if an atom sits on top of others, or stands over 1.2 Å above one and clearly further from the slab, so an upright one counts. Any other is called flat, and can be tilted, puckered or even three-dimensional. Either may be a saddle. One under which a bond of the slab has parted counts apart, as reacted. Reactions, alloying and defects weren't searched for. But for their difference, the energies are of the lower of flat and heaped, and a positive binding is a gain.", "known_errors": "This method missed our own marks against measurements. In r²SCAN+rVV10, dimers' binding on metals had a median error of 47% (0.09 eV; always guessing the measured median gives 34%), too strong in 6 of 14, with the right sign in 10 of 11 changes over 0.1 eV. Lone atoms' binding, nearly all on metals, had a median error of 26% (0.53 eV; always guessing the measured median gives 15%), too strong in 21 of 26, with the right sign in 48 of 62 changes over 0.1 eV. Whether the flat cluster of six is the lower gave the observed wetting in 50 of 59 pairs, and wrongly said 'wets' in 9 and 'does not wet' in 0, while guessing that metals alone are wetted gets 50. No nitride, silica or passivated face was among these. A search of twice the effort from another seed, on 25 random pairs of this sort, ended over 0.1 eV lower for 8 of 129 structures and as much higher for 1 (by at most 1.2 eV, or 11% of that one's binding against free atoms). It found 6 forms that the first hadn't, and missed 3. With a denser mesh (and a metal one layer thicker) or a wider sheet, the binding per atom of 12 clusters of four against free atoms moved by at most 0.09 eV (2%). Heaped less flat moved by at most 0.11 eV (10% of its mean size), but for one case whose new search missed the lowest heap, by 2.0 eV.", "doubts": ["Some of these results are doubtful; see the notes after them."], "energies_eV": {"binding per atom, against lone adatoms": {"r²SCAN+rVV10": 0.09, "PBEsol": 0.13, "rev-vdW-DF2": 0.01, "HSE06+D3(BJ)": 0.02}, "binding of the last atom, against a lone adatom": {"r²SCAN+rVV10": 0.18, "PBEsol": 0.26, "rev-vdW-DF2": 0.03, "HSE06+D3(BJ)": 0.04}, "energy per atom over the bulk metal": {"r²SCAN+rVV10": -0.31, "PBEsol": -0.39, "rev-vdW-DF2": -0.6}, "binding per atom, against free atoms": {"r²SCAN+rVV10": 2.13, "PBEsol": 2.11, "rev-vdW-DF2": 1.97, "HSE06+D3(BJ)": 1.79}}, "agreement_on_the_sign": {"binding per atom, against lone adatoms": "too close to tell, as a value is within 0.04 eV of zero"}, "forms_not_found": {"heaped": "Of the heaped structures that r²SCAN+rVV10 followed, 2 became flat and 1 fell apart."}, "reacted_over_the_lowest_intact_in_r²SCAN+rVV10_eV": -0.23, "structures_in_r²SCAN+rVV10": {"surface_cell_ang": [[12.9, 0.0], [0.0, 10.39]], "flat": {"shape": "a line", "raised_atoms": 0, "distances_between_neighbours_ang": [3.39], "each_atom's_nearest_in_the_slab_ang": ["O 2.03, O 2.04", "O 1.99, O 1.99"], "heights_over_the_clean_slab's_highest_atom_but_H_ang": [1.11, 1.41], "largest_move_of_a_slab_atom_but_H_ang": 0.48, "atoms'_Hirshfeld_moments_muB": [0.0, 0.0], "moment_of_the_cell_muB": 0.0, "highest_filled_and_lowest_empty_level_on_the_mesh_from_the_vacuum_eV": [-3.34, -2.79], "binding_within_the_cluster_lifted_off_and_frozen_eV": 0.13, "binding_of_that_frozen_cluster_to_the_slab_eV": 4.12, "distance_to_its_periodic_image_ang": 7.0, "atoms_from_its_middle_ang": ["Mg 0.00 -1.69 -0.15", "Mg 0.00 1.69 0.15"], "nearest_slab_atoms_ang": ["O 1.45 2.23 -1.10", "O -1.44 2.22 -1.11", "O -1.42 -2.74 -1.15", "O 1.42 -2.74 -1.15", "O 0.01 -0.44 -2.30", "Zn 0.00 -2.40 -2.56", "Zn -1.62 0.35 -1.54", "Zn 1.63 0.37 -1.59", "Zn 0.00 2.99 -2.29"]}, "reacted": {"shape": "a line", "distances_between_neighbours_ang": [2.74], "each_atom's_nearest_in_the_slab_ang": ["O 1.93, O 2.00, O 2.00", "O 1.94, O 2.00, O 2.00"], "heights_over_the_clean_slab's_highest_atom_but_H_ang": [0.63, 0.64], "slab_bonds_parted": {"O–Zn": 3}, "largest_move_of_a_slab_atom_but_H_ang": 2.3, "bader_charge_e": 3.36, "atoms'_Hirshfeld_moments_muB": [0.0, 0.0], "moment_of_the_cell_muB": 0.0, "highest_filled_and_lowest_empty_level_on_the_mesh_from_the_vacuum_eV": [-3.42, -2.75], "distance_to_its_periodic_image_ang": 10.2, "atoms_from_its_middle_ang": ["Mg 1.37 0.00 0.00", "Mg -1.37 0.00 0.00"], "nearest_slab_atoms_ang": ["O 0.00 1.26 -0.53", "O 1.64 -1.32 -1.48", "O -1.64 -1.32 -1.47", "O 3.00 1.01 -0.58", "O -3.00 1.01 -0.58", "Zn 3.45 -0.71 -1.32", "Zn -3.45 -0.71 -1.32", "Zn 1.55 1.98 -1.64", "Zn -1.55 1.98 -1.64", "Zn 0.01 -2.28 0.63"]}}, "states_in_HSE06+D3(BJ)": {"flat": {"moment_of_the_cell_muB": 0.0, "highest_filled_and_lowest_empty_level_on_the_mesh_from_the_vacuum_eV": [-3.12, -2.55]}, "clean slab": {"band_edges_from_the_vacuum_on_a_2x2_mesh_through_Gamma_eV": [-6.7, -4.17]}}, "lone_adatom": {"binding_against_the_free_atom_eV": {"r²SCAN+rVV10": 2.04, "PBEsol": 1.97, "rev-vdW-DF2": 1.96, "HSE06+D3(BJ)": 1.77}, "in_r²SCAN+rVV10": {"each_atom's_nearest_in_the_slab_ang": ["O 1.97, O 1.97"], "heights_over_the_clean_slab's_highest_atom_but_H_ang": [1.42], "largest_move_of_a_slab_atom_but_H_ang": 0.3, "bader_charge_e": 1.17, "atoms'_Hirshfeld_moments_muB": [0.0], "moment_of_the_cell_muB": 0.0, "highest_filled_and_lowest_empty_level_on_the_mesh_from_the_vacuum_eV": [-4.4, -3.73]}}, "free_atom's_unpaired_electrons": {"r²SCAN+rVV10": 0.0, "PBEsol": 0.0, "rev-vdW-DF2": 0.0, "HSE06+D3(BJ)": 0.0}, "bulk_metal_cohesive_energy_eV": {"r²SCAN+rVV10": 1.82, "PBEsol": 1.72, "rev-vdW-DF2": 1.37}, "clean_slab_in_r²SCAN+rVV10": {"band_edges_from_the_vacuum_on_a_2x2_mesh_through_Gamma_eV": [-5.91, -4.65]}, "notes_on_the_results": {"doubts": ["With 1 and 2 Mg a reacted structure lies lower in r²SCAN+rVV10, so the intact ones that the energies use are only metastable.", "The program questioned the state or energy of the flat cluster in HSE06+D3(BJ) (gap_may_close)."]}, "run_times": ["relaxations with a learned potential, and not DFT, 5 runs (129 to 130 atoms): 1 to 20 s each on one shared H100.", "search for a cluster's structures on the learned potential PET-MAD-S v1.6.0, 2 runs (129 to 130 atoms): 273 to 847 s each on 8 vCPUs (AMD EPYC).", "search for a cluster's structures on the learned potential PET-OMat-S v1.0.0, 2 runs (129 to 130 atoms): 343 to 859 s each on 8 vCPUs (AMD EPYC).", "r²SCAN+rVV10 points of a first look at a cluster, in the DFT code, 9 runs (129 to 130 atoms): 11 to 30 s each on one H100.", "r²SCAN+rVV10 points of a first look at a cluster (first steps chosen on PET-MAD-S v1.6.0, corrected to them), in the DFT code, 5 runs (129 to 130 atoms): 19 to 22 s each on one H100.", "r²SCAN+rVV10 points of a first look at a cluster (first steps chosen on PET-OMat-S v1.0.0, corrected to them), in the DFT code, 10 runs (129 to 130 atoms): 17 to 26 s each on one H100.", "r²SCAN+rVV10 points that relax a cluster (first steps chosen on PET-MAD-S v1.6.0, corrected to them), in the DFT code (130 atoms): 15 s on one H100.", "r²SCAN+rVV10 points that relax a cluster (first steps chosen on PET-OMat-S v1.0.0, corrected to them), in the DFT code, 6 runs (129 to 130 atoms): 19 to 42 s each on one H100.", "r²SCAN+rVV10 points that relax a cluster, with the search for lower states (first steps chosen on PET-MAD-S v1.6.0, corrected to them), in the DFT code (130 atoms): 29 s on one H100.", "r²SCAN+rVV10 points that relax a cluster, with the search for lower states (first steps chosen on PET-OMat-S v1.0.0, corrected to them), in the DFT code, 4 runs (129 to 130 atoms): 23 to 167 s each on one H100.", "PBEsol points that relax a cluster, with the search for lower states (first steps chosen on PET-MAD-S v1.6.0, corrected to them), in the DFT code (130 atoms): 41 s on one H100.", "rev-vdW-DF2 points that relax a cluster, with the search for lower states (first steps chosen on PET-MAD-S v1.6.0, corrected to them), in the DFT code (130 atoms): 28 s on one H100.", "HSE06+D3(BJ) single point of a cluster on its slab, with the search for lower states, in the DFT code, 2 runs (129 to 130 atoms): 68 to 73 s each on one H100.", "r²SCAN+rVV10 single points of a cluster lifted off its slab, with the search for lower states, in the DFT code (2 atoms): 15 s on one H100.", "r²SCAN+rVV10 relaxation of a clean slab (128 atoms): 218 s on 16 vCPUs (AMD EPYC).", "test of whether clusters break a slab's bonds, on the learned potential PET-MAD-S v1.6.0 (132 atoms): 209 s on 4 vCPUs (AMD EPYC).", "test of whether clusters break a slab's bonds, on the learned potential PET-OMat-S v1.0.0 (132 atoms): 203 s on 4 vCPUs (AMD EPYC).", "drawing of a cluster's random starts, 8 runs (129 to 132 atoms): 2 to 5 s each on 4 vCPUs (AMD EPYC, Intel Xeon).", "r²SCAN+rVV10 points that relax a cluster, in the DFT code, 2 runs (129 atoms): 12 to 19 s each on one H100.", "r²SCAN+rVV10 points that relax a cluster, with the search for lower states, in the DFT code (129 atoms): 29 s on one H100.", "PBEsol relaxation of a clean slab, 2 runs (128 atoms): 20 to 244 s each on 16 vCPUs (AMD EPYC).", "PBEsol points that relax a cluster, with the search for lower states, in the DFT code (129 atoms): 24 s on one H100.", "rev-vdW-DF2 relaxation of a clean slab, 2 runs (128 atoms): 34 to 273 s each on 16 vCPUs (AMD EPYC).", "rev-vdW-DF2 points that relax a cluster, with the search for lower states, in the DFT code (129 atoms): 32 s on one H100.", "r²SCAN+rVV10 single point of a clean slab, with the search for lower states, in the DFT code (128 atoms): 152 s on 16 vCPUs (AMD EPYC).", "r²SCAN+rVV10 states of a free atom in the DFT code (1 atoms): 65 s on 8 vCPUs (AMD EPYC).", "r²SCAN+rVV10 relaxation of a bulk metal in the DFT code (2 atoms): 13 s on 8 vCPUs (AMD EPYC).", "r²SCAN+rVV10 single point of a clean slab, for its band edges, in the DFT code (128 atoms): 11 s on one H200.", "PBEsol single point of a clean slab, with the search for lower states, in the DFT code (128 atoms): 90 s on 16 vCPUs (AMD EPYC).", "PBEsol states of a free atom in the DFT code (1 atoms): 8 s on 8 vCPUs (AMD EPYC).", "PBEsol relaxation of a bulk metal in the DFT code (2 atoms): 9 s on 8 vCPUs (AMD EPYC).", "rev-vdW-DF2 single point of a clean slab, with the search for lower states, in the DFT code (128 atoms): 140 s on 16 vCPUs (AMD EPYC).", "rev-vdW-DF2 states of a free atom in the DFT code (1 atoms): 17 s on 8 vCPUs (AMD EPYC).", "rev-vdW-DF2 relaxation of a bulk metal in the DFT code (2 atoms): 11 s on 8 vCPUs (AMD EPYC).", "HSE06+D3(BJ) single point of a clean slab, with the search for lower states, in the DFT code (128 atoms): 55 s on one H200.", "HSE06+D3(BJ) states of a free atom in the DFT code (1 atoms): 50 s on 8 vCPUs (AMD EPYC 9755).", "HSE06+D3(BJ) single point of a clean slab, for its band edges, in the DFT code (128 atoms): 12 s on one H200."]}